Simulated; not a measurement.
{"series": "Core-level shifts of the host's atoms around a guest on a site of Si next to Hf on a site of Si in α-quartz SiO₂", "what_changes": "the guest and the charge, and with them at times the shape or the kind of site", "about": "These values are gathered from the members' own records, and the series may have further members that aren't given here. A pair of members is compared in the methods that have both. The methods disagree on it if two put it in opposite orders, each by more than any stated margin, and it's otherwise too close to tell if one is within that margin. Signs are counted likewise. A percentage is null where the mean size is within the margin. Agreement between methods doesn't show that they're right.", "quantities": [{"quantity": "the O 1s shift of any O that is bonded to H, or else of the defect's own O, or else of the one whose bonds it changes most, or if our count of bonds finds none, of the one within 5.5 Å that has the largest initial-state shift, against its own site in the perfect crystal (or, if it's on none, the mean of the sites), in eV", "methods_and_checks": ["Each is a ΔSCF shift in VASP, with a whole core hole, on r²SCAN's structure in a cell of 144 sites, and is positive for a higher binding energy. A small v is a vacancy. This method missed its lab check: r²SCAN's shifts of hosts' atoms were a mean 56% off those measured for the same bonds at surfaces, at interfaces and in films, mostly too large at charged defects and too small at neutral ones, and its shifts of guests were 89% off. That of Si–H in silicon had the wrong sign, and no metal's line was checked."], "members": [{"member": "As_Si–Hf_Si(+1)", "note": "The O is on or near a site of its own, 1.7 Å from the nearest part of the defect, and has 1 As at 1.67 Å and 1 Hf at 1.99 Å.", "r²SCAN": 1.28, "HSE06": 1.36, "PBEsol": 1.24}, {"member": "B_Si–Hf_Si(-1)", "note": "The O is on or near a site of its own, 1.5 Å from the nearest part of the defect, and has 1 B at 1.46 Å and 1 Hf at 1.89 Å.", "r²SCAN": -3.0, "HSE06": -3.0, "PBEsol": -2.87}, {"member": "C_Si–Hf_Si(0)", "note": "The O is on or near a site of its own, 1.4 Å from the nearest part of the defect, and has 1 C at 1.36 Å and 1 Hf at 1.96 Å.", "r²SCAN": -0.43, "HSE06": -0.4, "PBEsol": -0.4}], "agreement": {"margin": 0.1, "all methods": {"on_each_member's_sign": {"agree": 3, "disagree": 0}, "on_each_pair's_order": {"agree": 3, "disagree": 0}}, "HSE06 against r²SCAN": {"on_each_member's_sign": {"agree": 3, "disagree": 0}, "on_each_pair's_order": {"agree": 3, "disagree": 0}, "mean_difference": 0.0367, "mean_absolute_difference_as_percent_of_the_mean_size": 2.3, "mean_absolute_difference_in_changes_between_members_as_percent_of_their_mean_size": 1.9}, "PBEsol against r²SCAN": {"on_each_member's_sign": {"agree": 3, "disagree": 0}, "on_each_pair's_order": {"agree": 3, "disagree": 0}, "mean_difference": 0.04, "mean_absolute_difference_as_percent_of_the_mean_size": 4.2, "mean_absolute_difference_in_changes_between_members_as_percent_of_their_mean_size": 4.0}}}]}